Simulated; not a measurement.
{"material": "Cmcm ScGe(001) on Ima2 Ca₂Al₂O₅(110)", "family": "metals on semiconductors and insulators", "design": {"substrate": "Ca2Al2O5", "film": "ScGe", "fit": 1}, "method": "One abrupt interface between two stoichiometric slabs in vacuum, at 0 K, with the film strained to the substrate. Indices are on the axes of each space group's standard setting. Each crystal was relaxed beforehand in r²SCAN+rVV10 in VASP. The learned potential PET-MAD ranked its faces and endings, and with D3 chose the arrangement, and but for magnetic metals and some other magnets set the film's thinning and inner displacements and each slab's far face, which DFT holds as they are. r²SCAN+rVV10 in our DFT code (PAW, 480 eV, dipole correction) relaxed up to 6 Å on each side of the interface, and the same atoms of each slab alone, for up to three pairs of endings. The values are those of the pair with the highest work of separation less the cost of its two cuts, which is the potential's less what the bare slabs gain in DFT. Band edges are those of the unstrained bulk crystals in HSE06, plus any spin–orbit shift from r²SCAN in VASP, lined up by the atoms' potentials in each slab's middle, and followed to the interface along any field there.", "check_against_measurements": {"summary": "The barriers were compared with published measurements on 249 pairs, whatever face was measured and with a pair's two barriers related by its measured gap, and were 0.45 eV off for electrons and 0.53 for holes (root mean square), with the largest misses on wide gaps. Their differences between two substrates under one metal beat predicting none, though for electrons only narrowly without the gaps of over 5 eV, but those between two metals on one substrate didn't: they were 0.44 eV off against 0.38, though 70% of those measured at 0.2 eV or more had the right sign. The works were compared with those of 62 pairs, mostly from liquid drops on ceramics or glass and then raised by 28% (the median by which the solid metals' calculated surface energies exceed their liquids' measured surface tensions), and were 0.76 J/m² too high on average, most of all on nitrides, SiC and diamond, and their differences were worse than predicting none (1.04 against 0.54 J/m²). The dipole is unchecked. Where two metals' barriers were calculated to differ by 0.65 eV or more, the measured difference was typically a third of that, so a ranking of metals is the calculation's, and may not hold in real contacts. The 25 electron barriers that were calculated at 0.6 eV or less, with 1.5 eV or more for holes, were 0.5 eV too low on average. About a fifth of the library was added after this comparison: most of its magnets, ordered alloys and semimetals, every crystal of over 24 atoms, and those with Pr, Nd or a noble gas. Eleven electron barriers with those metals, seven of them Cr's, were then 0.77 eV off, or 0.43 without Cr on BN, which was 2.2 eV too low. Three more were stopped unfinished.", "properties": {"electron barrier": {"bar": "missed, with an error in a change of substrate of 0.63 eV, against a bar of 0.40 and 1.31 for predicting no change", "least_change_taken_as_resolved": "0.65 eV"}, "hole barrier": {"bar": "missed, with an error in a change of substrate of 0.80 eV, against a bar of 0.40 and 1.71 for predicting no change", "least_change_taken_as_resolved": "0.8 eV"}}, "failed": {"a barrier's change between two metals on one substrate": "an error of 0.44 eV, against a bar of 0.40 and 0.38 for predicting no change", "work of separation": "an error in a change of 1.04 J/m², against a bar of 0.45 and 0.54 for predicting no change"}}, "known_limit": "Against measurements of liquid metals on crystals with a gap, this method's works of separation did worse than predicting no change. They are those of ideal, clean faces, and can be many times the measured ones, above all on diamond, SiC and nitrides. Our DFT code often warns that a k-mesh, which is shifted off Γ, lacks the crystal's symmetry. For 107 bulk crystals with that warning, the HSE06 gaps were within 0.1 eV of VASP's. Its effect on the slabs is untested.", "warnings": ["Nothing tests how far the two crystals would react in time, or whether this interface could be grown. Other faces, endings or oxygen contents can give very different values."], "caution": "Some of these results are doubtful; see the notes after them.", "substrate": {"formula": "Ca2Al2O5", "space_group": "Ima2", "lattice_lengths_A": [14.377, 5.391, 5.214], "face": "(110)", "cells_in_the_ending": 2, "outer_planes_before_relaxing": "Al, Ca₂O₂ at 0.4 Å, O₆ at 1.4 Å, Ca₂Al₂ at 1.7 Å", "on_the_relaxed_bare_face": "each element's outermost atom lies at a depth of 0.0 Å for O, 0.2 Å for Ca and 0.5 Å for Al", "hse06_gap_eV": 5.29, "r2scan_rvv10_gap_without_spin_orbit_coupling_eV": 4.25, "spin_orbit_coupling_included": false, "bare_ionisation_energy_eV": 4.96, "bare_electron_affinity_eV": -0.33}, "film": {"formula": "ScGe", "space_group": "Cmcm", "lattice_lengths_A": [4.009, 10.064, 3.758], "face": "(001)", "cells_in_the_ending": 1, "outer_planes_before_relaxing": "ScGe, ScGe at 1.9 Å", "on_the_relaxed_bare_face": "each element's outermost atom lies at a depth of 0.0 Å for Ge and 0.2 Å for Sc", "note": "The lattice lengths are the unstrained crystal's, and the bare levels the strained film's.", "bare_work_function_eV": 3.71}, "fit": "4 cells of ScGe(001) on 2 of Ca₂Al₂O₅(110), with [3-10] along [1-1-1], in 80.1 Å² and 200 atoms; the film is strained by +3.5% and −4.1% in the plane and +0.1% along its normal", "values": {"electron_barrier_eV": 1.98, "hole_barrier_eV": 3.31, "work_of_separation_J_per_m2": 1.83, "shortest_distance_across_A": 1.98, "interface_dipole_eV": 2.06}, "standard_errors": {}, "definitions": {"electron_barrier_eV": "The substrate's conduction edge less the Fermi level.", "hole_barrier_eV": "The Fermi level less the substrate's valence edge.", "work_of_separation_J_per_m2": "The energy to part the interface into two relaxed slabs, with the film still strained.", "shortest_distance_across_A": "The shortest distance between an atom of the substrate and one of the film.", "interface_dipole_eV": "How far joining raises the film's levels against the substrate's, from where a common vacuum level puts them."}, "search": ["the learned potential PET-MAD, with D3's dispersion, relaxed 32 placings, and has a work of separation of 1.93 J/m² for this one", "Ca₂Al₂O₅(110) is made neutral by a partly filled outer plane, and ends, before relaxing and in 2 cells of its face, in Al, Ca₂O₂ at 0.4 Å, O₆ at 1.4 Å, Ca₂Al₂ at 1.7 Å", "ScGe ends, before relaxing and in one cell of its face, in ScGe, ScGe at 1.9 Å"], "other_endings": [], "bonding": "shortest distance across 1.98 Å (Sc–O, the film's atom first); contacts within 1.17 times their covalent radii and 0.7 Å of both atoms' shortest: Sc–O 5.0 per nm² at 1.98–2.14 Å, Ge–Al 1.2 per nm² at 2.40 Å, Ge–Ca 5.0 per nm² at 2.85–3.43 Å", "structure": {"cell_A": [[-2.607, 7.677, 0.0], [-10.428, 0.0, 0.0], [0.0, 0.0, 48.0]], "symbols": "Al Ca Ca O O O O O O O O Al Al Ca Ca O O Al Al O O Ca Ca Al Al O O O O O O O O Ca Ca Al Al Ca Ca O O O O O O O O Al Al Ca Ca O O Al Al O O Ca Ca Al Al O O O O O O O O Ca Ca Al Al Ca Ca O O O O O O O O Al Al Ca Ca O O Al Al O O Ca Ca Al Al O O O O O O O O Ca Ca Al Al Ca Ca O O O O O O O O Al Al Ca Ca O O Al Al O O Ca Ca Al Al O O O O O O O O Ca Ca Al Sc Ge Sc Ge Sc Ge Sc Ge Sc Ge Sc Ge Sc Ge Sc Ge Sc Ge Sc Ge Sc Ge Sc Ge Sc Ge Sc Ge Sc Ge Sc Ge Sc Ge Sc Ge Sc Ge Sc Ge Sc Ge Sc Ge Sc Ge Sc Ge Sc Ge Sc Ge Sc Ge Sc Ge", "substrate_atoms": 144, "positions_from_the_learned_potential_A": [[-10.34, 0.57, 7.94], [-7.09, 1.22, 7.7], [-3.1, 1.31, 7.82], [-10.39, 2.18, 7.43], [-5.08, 2.27, 7.53], [-3.83, 7.47, 8.64], [-9.04, 7.23, 8.76], [-11.59, 7.49, 8.55], [-6.42, 7.33, 8.87], [-10.54, 4.96, 8.86], [-4.97, 4.98, 8.94], [-10.73, 3.26, 8.83], [-5.37, 3.31, 8.89], [-7.73, 5.46, 9.07], [-2.57, 5.31, 9.22], [-7.15, 3.1, 9.15], [-2.06, 3.0, 9.13], [-5.14, 6.6, 9.84], [-10.36, 6.59, 9.77], [-9.81, 2.61, 10.22], [-4.55, 2.6, 10.33], [-10.42, 0.45, 10.78], [-5.24, 0.39, 10.54], [-8.03, 2.54, 10.61], [-2.8, 2.52, 10.7], [-7.71, 0.86, 10.89], [-2.33, 0.9, 11.03], [-6.45, 6.0, 11.09], [-11.7, 6.12, 11.01], [-9.09, 5.99, 11.06], [-3.83, 6.1, 11.07], [-7.75, 3.7, 11.9], [-2.48, 3.79, 11.86], [-10.39, 4.21, 11.9], [-5.19, 4.2, 11.93], [-2.55, 5.69, 12.38], [-7.77, 5.64, 12.34], [-10.37, 7.19, 12.76], [-5.24, 7.18, 12.8], [-12.86, 7.64, 12.89], [-7.7, 7.68, 12.81], [-3.87, 5.35, 13.66], [-9.08, 5.35, 13.66], [-11.69, 5.34, 13.69], [-6.47, 5.34, 13.69], [-10.3, 2.94, 13.9], [-5.09, 2.94, 13.9], [-10.63, 1.23, 14.0], [-5.42, 1.23, 14.0], [-7.81, 3.33, 14.22], [-2.59, 3.33, 14.22], [-7.18, 1.11, 14.31], [-1.96, 1.11, 14.31], [-5.16, 4.73, 14.89], [-10.38, 4.73, 14.89], [-9.78, 0.68, 15.46], [-4.57, 0.68, 15.46], [-2.59, 6.13, 15.55], [-7.81, 6.13, 15.55], [-8.03, 0.56, 15.77], [-2.81, 0.56, 15.77], [-10.3, 6.53, 15.87], [-5.09, 6.53, 15.87], [-6.47, 4.13, 16.08], [-11.69, 4.13, 16.08], [-9.08, 4.12, 16.11], [-3.87, 4.12, 16.11], [-7.69, 1.78, 16.98], [-2.48, 1.78, 16.98], [-10.41, 2.3, 16.99], [-5.2, 2.3, 16.99], [-2.56, 3.79, 17.41], [-7.77, 3.79, 17.41], [-10.41, 5.28, 17.83], [-5.2, 5.28, 17.83], [-2.48, 5.79, 17.85], [-7.69, 5.79, 17.85], [-3.87, 3.45, 18.71], [-9.08, 3.45, 18.71], [-1.26, 3.44, 18.74], [-6.47, 3.44, 18.74], [-10.3, 1.04, 18.95], [-5.09, 1.04, 18.95], [-2.81, 7.01, 19.05], [-8.03, 7.01, 19.05], [-7.81, 1.44, 19.27], [-2.59, 1.44, 19.27], [-9.78, 6.89, 19.36], [-4.57, 6.89, 19.36], [-5.16, 2.84, 19.93], [-10.38, 2.84, 19.93], [-12.39, 6.46, 20.51], [-7.18, 6.46, 20.51], [-2.59, 4.24, 20.6], [-7.81, 4.24, 20.6], [-10.63, 6.35, 20.82], [-5.42, 6.35, 20.82], [-10.3, 4.63, 20.92], [-5.09, 4.63, 20.92], [-6.47, 2.23, 21.13], [-1.26, 2.23, 21.13], [-9.08, 2.22, 21.16], [-3.87, 2.22, 21.16], [-10.33, 7.62, 21.96], [-5.05, 7.56, 22.03], [-10.42, 0.38, 22.08], [-5.22, 0.41, 21.97], [-2.56, 1.92, 22.46], [-7.8, 1.92, 22.47], [-10.41, 3.36, 22.86], [-5.21, 3.39, 22.86], [-2.44, 3.82, 22.87], [-7.7, 3.87, 22.9], [-3.88, 1.57, 23.63], [-9.11, 1.56, 23.76], [-1.28, 1.54, 24.02], [-6.54, 1.48, 23.87], [-2.5, 6.67, 23.95], [-7.89, 6.81, 23.92], [-2.76, 4.97, 24.12], [-8.06, 5.09, 24.11], [-10.51, 7.15, 24.08], [-5.1, 7.19, 24.26], [-9.83, 4.97, 24.42], [-4.52, 4.94, 24.48], [-5.06, 0.98, 24.82], [-10.31, 1.18, 25.2], [-1.91, 4.45, 25.62], [-7.13, 4.59, 25.55], [-2.76, 2.15, 26.02], [-7.65, 2.31, 25.87], [-10.58, 4.33, 25.9], [-5.4, 4.28, 25.86], [-9.95, 2.75, 26.06], [-5.15, 2.57, 25.83], [-6.44, 0.48, 27.19], [-1.04, 0.65, 26.71], [-8.93, 0.13, 26.01], [-3.88, 0.2, 25.89], [-10.1, 5.51, 27.16], [-4.92, 5.24, 27.23], [-2.84, 6.18, 26.96], [-7.45, 6.33, 27.07], [-10.51, 7.25, 27.28], [-6.35, 1.1, 40.39], [-6.26, 7.56, 40.57], [-7.53, 5.9, 38.59], [-10.04, 7.02, 38.57], [-6.35, 1.09, 36.67], [-6.48, 7.67, 36.68], [-7.58, 5.93, 34.81], [-10.07, 7.01, 34.81], [-6.37, 1.1, 32.96], [-6.47, 7.68, 32.94], [-7.53, 5.93, 31.0], [-10.02, 7.0, 31.04], [-6.33, 1.14, 29.15], [-3.67, 0.07, 29.25], [-1.14, 1.1, 40.39], [-11.47, 7.56, 40.57], [-2.31, 5.9, 38.59], [-4.82, 7.02, 38.57], [-1.14, 1.09, 36.67], [-11.7, 7.67, 36.68], [-2.37, 5.93, 34.81], [-4.85, 7.01, 34.81], [-1.14, 1.1, 32.98], [-11.7, 7.66, 32.94], [-2.36, 5.82, 31.07], [-4.78, 7.05, 31.05], [-1.16, 1.15, 28.72], [-11.71, 7.67, 29.32], [-10.26, 4.94, 40.39], [-7.56, 3.72, 40.57], [-8.83, 2.06, 38.59], [-11.34, 3.18, 38.57], [-10.26, 4.93, 36.67], [-7.78, 3.84, 36.68], [-8.88, 2.09, 34.81], [-11.37, 3.17, 34.81], [-10.28, 4.92, 32.93], [-7.79, 3.86, 32.95], [-8.87, 2.1, 31.09], [-11.38, 3.12, 30.99], [-10.26, 4.9, 29.22], [-7.64, 3.72, 29.08], [-5.05, 4.94, 40.39], [-2.35, 3.72, 40.57], [-3.62, 2.06, 38.59], [-6.13, 3.18, 38.57], [-5.05, 4.93, 36.67], [-2.57, 3.84, 36.68], [-3.67, 2.09, 34.81], [-6.15, 3.17, 34.81], [-5.06, 4.94, 32.95], [-2.58, 3.83, 32.96], [-3.63, 2.1, 31.07], [-6.16, 3.18, 31.05], [-5.08, 4.95, 29.19], [-2.4, 3.73, 29.03]], "relaxed_positions_A": [[-10.34, 0.57, 7.94], [-7.09, 1.22, 7.7], [-3.1, 1.31, 7.82], [-10.39, 2.18, 7.43], [-5.08, 2.27, 7.53], [-3.83, 7.47, 8.64], [-9.04, 7.23, 8.76], [-11.59, 7.49, 8.55], [-6.42, 7.33, 8.87], [-10.54, 4.96, 8.86], [-4.97, 4.98, 8.94], [-10.73, 3.26, 8.83], [-5.37, 3.31, 8.89], [-7.73, 5.46, 9.07], [-2.57, 5.31, 9.22], [-7.15, 3.1, 9.15], [-2.06, 3.0, 9.13], [-5.14, 6.6, 9.84], [-10.36, 6.59, 9.77], [-9.81, 2.61, 10.22], [-4.55, 2.6, 10.33], [-10.42, 0.45, 10.78], [-5.24, 0.39, 10.54], [-8.03, 2.54, 10.61], [-2.8, 2.52, 10.7], [-7.71, 0.86, 10.89], [-2.33, 0.9, 11.03], [-6.45, 6.0, 11.09], [-11.7, 6.12, 11.01], [-9.09, 5.99, 11.06], [-3.83, 6.1, 11.07], [-7.75, 3.7, 11.9], [-2.48, 3.79, 11.86], [-10.39, 4.21, 11.9], [-5.19, 4.2, 11.93], [-2.55, 5.69, 12.38], [-7.77, 5.64, 12.34], [-10.37, 7.19, 12.76], [-5.24, 7.18, 12.8], [-12.86, 7.64, 12.89], [-7.7, 7.68, 12.81], [-3.87, 5.35, 13.66], [-9.08, 5.35, 13.66], [-11.69, 5.34, 13.69], [-6.47, 5.34, 13.69], [-10.3, 2.94, 13.9], [-5.09, 2.94, 13.9], [-10.63, 1.23, 14.0], [-5.42, 1.23, 14.0], [-7.81, 3.33, 14.22], [-2.59, 3.33, 14.22], [-7.18, 1.11, 14.31], [-1.96, 1.11, 14.31], [-5.16, 4.73, 14.89], [-10.38, 4.73, 14.89], [-9.78, 0.68, 15.46], [-4.57, 0.68, 15.46], [-2.59, 6.13, 15.55], [-7.81, 6.13, 15.55], [-8.03, 0.56, 15.77], [-2.81, 0.56, 15.77], [-10.3, 6.53, 15.87], [-5.09, 6.53, 15.87], [-6.47, 4.13, 16.08], [-11.69, 4.13, 16.08], [-9.08, 4.12, 16.11], [-3.87, 4.12, 16.11], [-7.69, 1.78, 16.98], [-2.48, 1.78, 16.98], [-10.41, 2.3, 16.99], [-5.2, 2.3, 16.99], [-2.56, 3.79, 17.41], [-7.77, 3.79, 17.41], [-10.41, 5.28, 17.83], [-5.2, 5.28, 17.83], [-2.48, 5.79, 17.85], [-7.69, 5.79, 17.85], [-3.87, 3.45, 18.71], [-9.08, 3.45, 18.71], [-1.26, 3.44, 18.74], [-6.47, 3.44, 18.74], [-10.3, 1.04, 18.95], [-5.09, 1.04, 18.95], [-2.81, 7.01, 19.05], [-8.03, 7.01, 19.05], [-7.81, 1.44, 19.27], [-2.59, 1.44, 19.27], [-9.78, 6.89, 19.36], [-4.57, 6.89, 19.36], [-5.16, 2.84, 19.93], [-10.38, 2.84, 19.93], [-12.39, 6.46, 20.51], [-7.18, 6.46, 20.51], [-2.59, 4.24, 20.6], [-7.81, 4.24, 20.6], [-10.63, 6.35, 20.82], [-5.42, 6.35, 20.82], [-10.3, 4.63, 20.92], [-5.09, 4.63, 20.92], [-6.47, 2.23, 21.13], [-1.26, 2.23, 21.13], [-9.08, 2.22, 21.16], [-3.87, 2.22, 21.16], [-10.32, 7.61, 21.96], [-5.05, 7.56, 22.03], [-10.42, 0.37, 22.1], [-5.22, 0.41, 21.98], [-2.55, 1.93, 22.47], [-7.8, 1.93, 22.49], [-10.41, 3.36, 22.87], [-5.21, 3.39, 22.86], [-2.44, 3.84, 22.87], [-7.7, 3.89, 22.9], [-3.89, 1.57, 23.62], [-9.12, 1.55, 23.75], [-1.28, 1.54, 24.0], [-6.55, 1.48, 23.87], [-2.51, 6.69, 23.96], [-7.9, 6.82, 23.94], [-2.77, 4.98, 24.13], [-8.07, 5.09, 24.12], [-10.5, 7.15, 24.09], [-5.08, 7.2, 24.27], [-9.84, 4.98, 24.42], [-4.52, 4.94, 24.47], [-5.06, 0.98, 24.83], [-10.3, 1.18, 25.2], [-1.91, 4.45, 25.61], [-7.13, 4.58, 25.55], [-2.76, 2.17, 26.02], [-7.65, 2.31, 25.91], [-10.58, 4.34, 25.89], [-5.4, 4.27, 25.85], [-9.94, 2.76, 26.04], [-5.15, 2.57, 25.83], [-6.43, 0.48, 27.18], [-1.03, 0.66, 26.69], [-8.92, 0.14, 26.01], [-3.86, 0.21, 25.88], [-10.1, 5.51, 27.16], [-4.91, 5.22, 27.22], [-2.85, 6.18, 26.95], [-7.42, 6.34, 27.07], [-10.51, 7.25, 27.3], [-6.34, 1.1, 40.46], [-6.25, 7.56, 40.63], [-7.52, 5.9, 38.66], [-10.03, 7.02, 38.64], [-6.34, 1.09, 36.74], [-6.47, 7.68, 36.74], [-7.57, 5.93, 34.88], [-10.05, 7.01, 34.88], [-6.37, 1.1, 32.99], [-6.47, 7.68, 33.0], [-7.53, 5.92, 31.06], [-10.0, 7.01, 31.04], [-6.29, 1.14, 29.12], [-3.64, 0.05, 29.26], [-1.13, 1.1, 40.46], [-11.46, 7.56, 40.63], [-2.3, 5.9, 38.66], [-4.81, 7.02, 38.64], [-1.13, 1.09, 36.74], [-11.68, 7.68, 36.74], [-2.35, 5.93, 34.88], [-4.84, 7.01, 34.88], [-1.14, 1.1, 33.02], [-11.7, 7.67, 32.99], [-2.35, 5.84, 31.1], [-4.79, 7.06, 31.08], [-1.15, 1.16, 28.68], [-11.7, 7.65, 29.34], [-10.25, 4.94, 40.46], [-7.55, 3.73, 40.63], [-8.82, 2.06, 38.66], [-11.33, 3.18, 38.64], [-10.25, 4.93, 36.74], [-7.77, 3.84, 36.74], [-8.87, 2.09, 34.88], [-11.36, 3.17, 34.88], [-10.29, 4.93, 32.97], [-7.81, 3.86, 33.0], [-8.86, 2.1, 31.11], [-11.38, 3.14, 31.01], [-10.22, 4.91, 29.2], [-7.62, 3.7, 29.1], [-5.04, 4.94, 40.46], [-2.34, 3.73, 40.63], [-3.6, 2.06, 38.66], [-6.11, 3.18, 38.64], [-5.04, 4.93, 36.74], [-2.56, 3.84, 36.74], [-3.66, 2.09, 34.88], [-6.14, 3.17, 34.88], [-5.07, 4.94, 32.99], [-2.59, 3.84, 33.0], [-3.62, 2.09, 31.11], [-6.15, 3.2, 31.07], [-5.06, 4.95, 29.18], [-2.39, 3.71, 29.06]], "largest_force_eV_per_A": 0.019}, "notes_on_the_results": {"warnings": ["Ca₂Al₂O₅'s bare levels, and so the dipole, are those of its partly filled plane, and may be far from a real surface's. So may the line-up, where the crystals hardly bond.", "The crystals have begun to react or mix, and the values include that. These atoms have lost at least half of their shortest bonds to their own crystal, and are bonded to the other: 1 O of Ca₂Al₂O₅ (from Al to Sc)."]}, "run_times": ["structure search with the learned potential PET-MAD and D3 (200 atoms): 651 s on 16 vCPUs (AMD EPYC).", "r²SCAN+rVV10 potentials and edges of a bulk crystal in our DFT code (18 atoms): 8 s on 16 vCPUs (AMD EPYC).", "HSE06 band edges of a bulk crystal in our DFT code (18 atoms): 14 s on 16 vCPUs (AMD EPYC).", "r²SCAN+rVV10 relaxation of a slab in our DFT code, 3 runs (56 to 200 atoms): 61 to 560 s each on 16 vCPUs (AMD EPYC).", "r²SCAN+rVV10 single point of a slab in our DFT code (200 atoms): 465 s on 60 vCPUs (Intel Xeon).", "r²SCAN+rVV10 single point of a slab in our DFT code, 2 runs (56 to 144 atoms): 68 to 163 s each on 16 vCPUs (AMD EPYC)."]}